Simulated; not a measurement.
{"series": "Selective deposition: Ru(dmbd)(CO)₃ [tricarbonyl(2,3-dimethylbutadiene)ruthenium] on a layer of BuPO₃H₂ [butylphosphonic acid] on each surface", "what_changes": "the surface", "about": "These values are gathered from the members' own records, and the series may have further members that aren't given here. A pair of members is compared in the methods that have both. The methods disagree on it if two put it in opposite orders, each by more than any stated margin, and it's otherwise too close to tell if one is within that margin. Signs are counted likewise. A percentage is null where the mean size is within the margin. Agreement between methods doesn't show that they're right.", "quantities": [{"quantity": "the whole precursor's adsorption energy on the full layer, in eV", "methods_and_checks": ["Plane-wave PAW DFT on slabs in the DFT code. Learned potentials proposed the structures, r²SCAN+rVV10 converged them, and any other method is a single point on those. Energies have no zero-point terms. Each member has the fastest of its searched reactions, by transition-state theory at 250 °C and 10 Pa, so the sort can change along the series. A product can fall back until its by-product leaves, or until a further step uses it up, which is assumed to take a second. An H atom that splits off an arriving molecule on a metal is assumed not to return. The layer is one packing in a small periodic cell, on an ideal slab, and a missing molecule repeats in every cell. A real layer has a range of gaps, and boundaries and dirt, and can spread aside to make room. A co-reactant can also change it, as by hydrolysing a silane's remaining ligands. So these numbers don't say whether a real film grows. No barrier in a layer has been checked against a measurement. Forty cases on layers were searched again, from another seed and with twice the effort. In r²SCAN+rVV10, 76 bound states moved by 0.06 eV on average (5% of the binding), and three were lower by 0.2 to 0.9 eV. 126 reactions' tops moved by 0.15 eV (13% of their mean distance from the gas's level): 12 were lower by 0.2 to 1.3 eV, and 14 higher by 0.2 to 1.0. So the fastest rate at 250 °C moved over a hundredfold on 17 of 75 faces. Both searches share their potentials and their rules for sites, and can miss the same path. These are calculated steps on ideal slabs, and no forecast of whether or where a film grows, even where the methods agree. A rule that we built on such steps called 22 of 50 published cases of selective deposition rightly (44%), where always saying “no selectivity” gets 25."], "members": [{"member": "amorphous SiO₂ with 4.1 OH per nm²", "r²SCAN+rVV10": -0.73, "rev-vdW-DF2": -0.68, "optB88-vdW": -1.0, "HSE06-D3(BJ)": -0.76, "ωB97M-V": -0.83}, {"member": "methylated amorphous SiO₂ (a model of SiOCH), with 2.8 Si–CH₃ and 1.4 OH per nm²", "r²SCAN+rVV10": -0.74, "rev-vdW-DF2": -0.68, "optB88-vdW": -0.98, "HSE06-D3(BJ)": -0.82, "ωB97M-V": -0.8}]}, {"quantity": "the energy of the fastest reaction's top on the full layer, from the reactants, in eV"}, {"quantity": "the whole precursor's adsorption energy on the layer with one molecule missing, in eV", "methods_and_checks": ["Plane-wave PAW DFT on slabs in the DFT code. Learned potentials proposed the structures, r²SCAN+rVV10 converged them, and any other method is a single point on those. Energies have no zero-point terms. Each member has the fastest of its searched reactions, by transition-state theory at 250 °C and 10 Pa, so the sort can change along the series. A product can fall back until its by-product leaves, or until a further step uses it up, which is assumed to take a second. An H atom that splits off an arriving molecule on a metal is assumed not to return. The layer is one packing in a small periodic cell, on an ideal slab, and a missing molecule repeats in every cell. A real layer has a range of gaps, and boundaries and dirt, and can spread aside to make room. A co-reactant can also change it, as by hydrolysing a silane's remaining ligands. So these numbers don't say whether a real film grows. No barrier in a layer has been checked against a measurement. Forty cases on layers were searched again, from another seed and with twice the effort. In r²SCAN+rVV10, 76 bound states moved by 0.06 eV on average (5% of the binding), and three were lower by 0.2 to 0.9 eV. 126 reactions' tops moved by 0.15 eV (13% of their mean distance from the gas's level): 12 were lower by 0.2 to 1.3 eV, and 14 higher by 0.2 to 1.0. So the fastest rate at 250 °C moved over a hundredfold on 17 of 75 faces. Both searches share their potentials and their rules for sites, and can miss the same path. These are calculated steps on ideal slabs, and no forecast of whether or where a film grows, even where the methods agree. A rule that we built on such steps called 22 of 50 published cases of selective deposition rightly (44%), where always saying “no selectivity” gets 25."], "members": [{"member": "amorphous SiO₂ with 4.1 OH per nm²", "r²SCAN+rVV10": -0.82, "rev-vdW-DF2": -0.73, "optB88-vdW": -1.16, "HSE06-D3(BJ)": -0.85, "ωB97M-V": -0.93}]}, {"quantity": "the energy of the fastest reaction's top on the layer with one molecule missing, from the reactants, in eV"}]}